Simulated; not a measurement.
{"series": "Ti at the Σ19 (331)[1-10] symmetric tilt boundary of fcc metals", "what_changes": "the host", "about": "These values are gathered from the members' own records, and the series may have further members that aren't given here. A pair of members is compared in the methods that have both. The methods disagree on it if two put it in opposite orders, each by more than any stated margin, and it's otherwise too close to tell if one is within that margin. Signs are counted likewise. A percentage is null where the mean size is within the margin. Agreement between methods doesn't show that they're right.", "quantities": [{"quantity": "segregation energy, in eV: the guest's lowest form at the boundary less its lowest in the bulk, so negative where it's bound", "methods_and_checks": ["r²SCAN relaxations, from a learned potential's search, with the other methods as single points on those structures, scaled to their own lattices. They're at 0 K, with one guest in a small periodic cell. In our tests on 14 cases in metals, twice the area moved the lowest segregation energy by 0.04 eV on average (6% of the mean size, and at most 0.20 eV), and the change in the work of separation by 0.05 eV on average (5% of the mean size, and at most 0.39 eV). Harder searches on other potentials found a form over 0.05 eV lower, in the bulk or at the boundary, in none of 40 random cases, and on the faces in 1 of 40. This sort missed its lab check, of segregation energies in metals. Differences between guests' enthalpies in one metal were off by 0.43 eV, or 139% of their measured size. The median of three of our higher-energy boundaries stood for a polycrystal. Ours is the lowest site's energy at 0 K, while a measurement is made hot, and averages over many sites."], "members": [{"member": "Al", "note": "In our tests transition metals in aluminium still felt their images in cells of this size, so the values may be off by about 0.1 eV, which can be all of a weak binding.", "r²SCAN": -0.08, "PBEsol": -0.05, "RPBE": -0.05}, {"member": "Cu", "r²SCAN": -0.36, "PBEsol": -0.36, "RPBE": -0.29}], "agreement": {"margin": 0.05, "all methods": {"on_each_member's_sign": {"agree": 1, "disagree": 0, "too_close_to_tell": 1}, "on_each_pair's_order": {"agree": 1, "disagree": 0}}, "PBEsol against r²SCAN": {"on_each_member's_sign": {"agree": 1, "disagree": 0, "too_close_to_tell": 1}, "on_each_pair's_order": {"agree": 1, "disagree": 0}, "mean_difference": 0.015, "mean_absolute_difference_as_percent_of_the_mean_size": 6.8, "mean_absolute_difference_in_changes_between_members_as_percent_of_their_mean_size": 10.7}, "RPBE against r²SCAN": {"on_each_member's_sign": {"agree": 1, "disagree": 0, "too_close_to_tell": 1}, "on_each_pair's_order": {"agree": 1, "disagree": 0}, "mean_difference": 0.05, "mean_absolute_difference_as_percent_of_the_mean_size": 22.7, "mean_absolute_difference_in_changes_between_members_as_percent_of_their_mean_size": 14.3}}}, {"quantity": "change in the ideal work of separation, in eV for each guest, when the boundary is parted into two free faces, with the guest in its lowest form on or just under either face", "methods_and_checks": ["r²SCAN relaxations, from a learned potential's search, with the other methods as single points on those structures, scaled to their own lattices. They're at 0 K, with one guest in a small periodic cell. In our tests on 14 cases in metals, twice the area moved the lowest segregation energy by 0.04 eV on average (6% of the mean size, and at most 0.20 eV), and the change in the work of separation by 0.05 eV on average (5% of the mean size, and at most 0.39 eV). Harder searches on other potentials found a form over 0.05 eV lower, in the bulk or at the boundary, in none of 40 random cases, and on the faces in 1 of 40. This sort passed its lab check, of the sign of a guest's effect on cohesion in metals. Most of those measurements are loose, and the size of the change is unchecked."], "members": [{"member": "Al", "note": "In our tests transition metals in aluminium still felt their images in cells of this size, so the values may be off by about 0.1 eV, which can be all of a weak binding.", "r²SCAN": -0.06, "PBEsol": 0.01, "RPBE": 0.01}, {"member": "Cu", "r²SCAN": 0.07, "PBEsol": 0.08, "RPBE": 0.04}], "agreement": {"margin": 0.05, "all methods": {"on_each_member's_sign": {"agree": 0, "disagree": 0, "too_close_to_tell": 2}, "on_each_pair's_order": {"agree": 0, "disagree": 0, "too_close_to_tell": 1}}, "PBEsol against r²SCAN": {"on_each_member's_sign": {"agree": 1, "disagree": 0, "too_close_to_tell": 1}, "on_each_pair's_order": {"agree": 1, "disagree": 0}, "mean_difference": 0.04, "mean_absolute_difference_as_percent_of_the_mean_size": 61.5, "mean_absolute_difference_in_changes_between_members_as_percent_of_their_mean_size": 46.2}, "RPBE against r²SCAN": {"on_each_member's_sign": {"agree": 0, "disagree": 0, "too_close_to_tell": 2}, "on_each_pair's_order": {"agree": 0, "disagree": 0, "too_close_to_tell": 1}, "mean_difference": 0.02, "mean_absolute_difference_as_percent_of_the_mean_size": 76.9, "mean_absolute_difference_in_changes_between_members_as_percent_of_their_mean_size": 76.9}}}]}